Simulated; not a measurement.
{"series": "Local modes of v_Ge–H_i in quartz-type GeO₂, by charge", "what_changes": "the charge", "about": "These values are gathered from the members' own records, and the series may have further members that aren't given here. A pair of members is compared in the methods that have both. The methods disagree on it if two put it in opposite orders, each by more than any stated margin, and it's otherwise too close to tell if one is within that margin. Signs are counted likewise. A percentage is null where the mean size is within the margin. Agreement between methods doesn't show that they're right.", "quantities": [{"quantity": "the harmonic wavenumber of the highest local vibrational mode of the defect's light atoms and their neighbours, in cm⁻¹", "methods_and_checks": ["Plane-wave PAW DFT in VASP, by finite displacements, in cells of 64 to 224 sites. Each method relaxes the defect itself, on one fixed lattice. A mode counts as local only outside the host's phonon bands, so a defect with none may still vibrate faster than one whose mode lies in a gap between them. Another method's value is for the mode that is highest in r²SCAN, though it may not be that method's own highest. It's r²SCAN's value times their ratio, which may be from a smaller cell or fewer k-points. A small v is a vacancy. For modes of H, r²SCAN passed a check against 43 measured lines, mostly stretches, in Si, Ge, III–V and II–VI compounds and oxides. Taking the anharmonic fundamental where one is given, it was 3.3% off on average and 12% at worst, and its changes between defects in one host were 15% off, with the right sign in all 61 that were over 3%. Ten of those stretches have only a harmonic value, which was 5% too high on average. With the same anharmonic shifts, HSE06 was about 4% off (mostly too high), PBEsol 6% (mostly too low) and RPBE 3%."], "members": [{"member": "-3", "note": "In r²SCAN it lies 127% above the host's phonon bands. The light atom with the largest share is H (91%), which is nearest to O at 1.05 Å.", "r²SCAN": 2237.0, "HSE06": 2300.0, "PBEsol": 1502.0, "RPBE": 2086.0}, {"member": "-1", "note": "In r²SCAN it lies 185% above the host's phonon bands. The light atom with the largest share is H (93%), which is nearest to O at 1.02 Å.", "r²SCAN": 2812.0, "HSE06": 2802.0, "PBEsol": 2257.0, "RPBE": 2782.0}, {"member": "0", "note": "In r²SCAN it lies 272% above the host's phonon bands. The light atom with the largest share is H (94%), which is nearest to O at 0.97 Å.", "r²SCAN": 3661.0, "HSE06": 3733.0}], "agreement": {"margin": 10.0, "all methods": {"on_each_member's_sign": {"agree": 3, "disagree": 0}, "on_each_pair's_order": {"agree": 3, "disagree": 0}}, "HSE06 against r²SCAN": {"on_each_member's_sign": {"agree": 3, "disagree": 0}, "on_each_pair's_order": {"agree": 3, "disagree": 0}, "mean_difference": 41.7, "mean_absolute_difference_as_percent_of_the_mean_size": 1.7, "mean_absolute_difference_in_changes_between_members_as_percent_of_their_mean_size": 5.8}, "PBEsol against r²SCAN": {"on_each_member's_sign": {"agree": 2, "disagree": 0}, "on_each_pair's_order": {"agree": 1, "disagree": 0}, "mean_difference": -645.0, "mean_absolute_difference_as_percent_of_the_mean_size": 25.5, "mean_absolute_difference_in_changes_between_members_as_percent_of_their_mean_size": 31.3}, "RPBE against r²SCAN": {"on_each_member's_sign": {"agree": 2, "disagree": 0}, "on_each_pair's_order": {"agree": 1, "disagree": 0}, "mean_difference": -90.5, "mean_absolute_difference_as_percent_of_the_mean_size": 3.6, "mean_absolute_difference_in_changes_between_members_as_percent_of_their_mean_size": 21.0}}}]}